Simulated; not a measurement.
{"formula": "NiV2Te5", "space_group": "Cmcm", "property": "magnetic ground state among collinear orders", "method": {"name": "r²SCAN+rVV10", "program": "dft", "known_error": "On metals of V to Ni other than oxides and halides in our tests, it told rightly whether a magnet has a net moment or is an antiferromagnet in 82 of 96, made strong magnets' net moments 14% too large on average, and gave moments to 13 of 22 that have no magnetic order. Its competing phases and elements may have used any of our builds. Put on one zero, their energies agreed within 0.13 meV per atom in nine of ten, but about one magnetic run in fifty ended in another state."}, "notes": ["The moments are spins alone, and a site's is that within a sphere whose radius is about 0.4 of its atom's shortest bond.", "A label such as Te2 counts that element's sites, in the structure's order.", "The values with spin–orbit coupling rest on a further run, with no atom moved and the spins started along c. All the others leave it out.", "Plain r²SCAN's moments in the antiferromagnetic metals that we tested were about right where the measured ones are large, but 1 to 2 μB too high where those are about 2 μB or less. Plain r²SCAN also gives moments, small or large, to many metals that have no magnetic order."], "caution": "Some of these results are doubtful; see the notes after them.", "structure": {"cell": {"a": 3.562, "b": 13.835, "c": 16.454}, "sites": [["Ni", "4c", 0, 0.2089, 0.25], ["V", "8f", 0, 0.2758, 0.6124], ["Te", "4c", 0, 0.8322, 0.25], ["Te", "8f", 0, 0.0847, 0.143], ["Te", "8f", 0, 0.3514, 0.0434]], "relaxed_in": "r²SCAN+rVV10", "starting_structure": "a guess, made by putting other elements into a known structure and scaling its cell"}, "values": {"magnetic_order": "antiferromagnetic", "kind_of_order_is_decided_in_this_method": true, "net_moment_μB_per_formula_unit": 0.0, "site_moments_μB": {"V": [1.43, -1.43], "Te2": [0.11, -0.11], "Te3": [0.12, -0.12]}, "with_spin_orbit": {"sizes_of_spin_moments_μB": {"V": 1.45}}, "without_it_on_the_same_k_points": {"sizes_of_spin_moments_μB": {"V": 1.43}}, "list_of_orders": [{"order": "parallel spins on V with Ni opposed", "energy_meV_per_magnetic_atom": 0}, {"order": "spins opposed in none of the V–V pairs at 3.54 Å, none at 4.21 Å, none at 4.49 Å and 1/3 at 7.08 Å", "energy_meV_per_magnetic_atom": 3.7}, {"order": "the ground state's order (spins opposed in none of the V–V pairs at 3.54 Å, none at 4.21 Å, all at 4.49 Å and none at 7.08 Å)", "energy_meV_per_magnetic_atom": 4.0}, {"order": "spins opposed in none of the V–V pairs at 3.54 Å, all at 4.21 Å, none at 4.49 Å and 1/3 at 7.08 Å", "energy_meV_per_magnetic_atom": 5.7}, {"order": "spins opposed in all of the V–V pairs at 3.54 Å, half at 4.21 Å, all at 4.49 Å and 1/6 at 7.08 Å", "energy_meV_per_magnetic_atom": 30}]}, "ground_state": {"method": "r²SCAN+rVV10", "program": "dft", "energy_above_hull_meV_per_atom": 93}, "notes_on_the_results": {"notes": ["By their coarse meshes of k-points, the list's energies can be several meV off.", "Spins are parallel out to 4.17 Å, and opposed in all of the V–V pairs at 4.53 Å and in all at 5.76 Å. The spins form (001) layers 3.7 to 4.5 Å apart, two up and two down.", "This is the lowest state found from 23 collinear starts. The list's distances and energies, per V, are from rougher runs with fewer k-points, on the structure relaxed from parallel spins. With the two compared states relaxed and with the full k-points, this state lies 5.6 meV per V below the state whose large V spins are parallel. The list leaves out further states, from +11.6 up."]}}